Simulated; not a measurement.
{"property": "nucleation of a metal on a surface: a small cluster, flat against heaped", "metal": "In", "atoms": 3, "substrate": "Ta(110)", "series": ["In clusters on Ta(110), by the number of atoms", "Clusters of 3 atoms on Ta(110), by the metal", "Clusters of 3 In atoms, by the substrate"], "slab": "The slab was cut from the bulk crystal, and its lowest 48 atoms are held. Its cell has 96 atoms.", "method": "Plane-wave PAW DFT, with a dipole correction, a 3×3 k-mesh and 0.15 eV of Gaussian smearing, from which the energies are extrapolated to none. r²SCAN+rVV10 (cutoff 450 eV) chose the structures. RPBE (420 eV) and PBEsol (420 eV) relaxed those again wherever they give a value, with no wider search. Each of these has its own lattice constant. In the DFT code each final energy had a search for lower electronic states with collinear spins, which doesn't try every magnetic order. There is no spin–orbit, zero-point or thermal term, and no vibrations were calculated. The free atom is in each method's lowest state, which needn't be the real atom's.", "search": "The learned potentials PET-MAD-S v1.6.0 and PET-OMat-S v1.0.0 (with D3) relaxed 200 random, grown and altered starts, and any that split or came within 4.3 Å of its periodic image was dropped. r²SCAN+rVV10 at 450 eV on a 2×2 k-mesh shifted off Γ began to relax 10 of their low structures, and went on with 6, of which 3 had the full settings. A potential also chose some of the relaxations' steps, but every structure here ends on DFT's own forces (at most 0.06 eV/Å, or 0.08 in the other relaxed methods).", "definitions": "A cluster is heaped if an atom sits on top of others, or stands over 1.2 Å above one and clearly further from the slab, so an upright one counts. Any other is called flat, and can be tilted, puckered or even three-dimensional. Either may be a saddle. One under which a bond of the slab has parted counts apart, as reacted. Reactions, alloying and defects weren't searched for. But for their difference, the energies are of the lower of flat and heaped, and a positive binding is a gain.", "known_errors": "This method missed our own marks against measurements. In r²SCAN+rVV10, dimers' binding on metals had a median error of 47% (0.09 eV; always guessing the measured median gives 34%), too strong in 6 of 14, with the right sign in 10 of 11 changes over 0.1 eV. Lone atoms' binding, nearly all on metals, had a median error of 26% (0.53 eV; always guessing the measured median gives 15%), too strong in 21 of 26, with the right sign in 48 of 62 changes over 0.1 eV. Whether the flat cluster of six is the lower gave the observed wetting in 50 of 59 pairs, and wrongly said 'wets' in 9 and 'does not wet' in 0, while guessing that metals alone are wetted gets 50. No nitride, silica or passivated face was among these. A search of twice the effort from another seed, on 25 random pairs of this sort, ended over 0.1 eV lower for 8 of 129 structures and as much higher for 1 (by at most 1.2 eV, or 11% of that one's binding against free atoms). It found 6 forms that the first hadn't, and missed 3. With a denser mesh (and a metal one layer thicker) or a wider sheet, the binding per atom of 12 clusters of four against free atoms moved by at most 0.09 eV (2%). Heaped less flat moved by at most 0.11 eV (10% of its mean size), but for one case whose new search missed the lowest heap, by 2.0 eV.", "energies_eV": {"heaped less flat, for the whole cluster (positive if flat is lower)": {"r²SCAN+rVV10": 1.05, "RPBE": 0.67, "PBEsol": 1.08}, "binding per atom, against lone adatoms": {"r²SCAN+rVV10": 0.17, "RPBE": 0.12, "PBEsol": 0.22}, "binding of the last atom, against a lone adatom": {"r²SCAN+rVV10": 0.35, "RPBE": 0.24, "PBEsol": 0.42}, "binding per atom, against free atoms": {"r²SCAN+rVV10": 3.35, "RPBE": 2.53, "PBEsol": 3.31}}, "agreement_on_the_sign": {"heaped less flat, for the whole cluster (positive if flat is lower)": "all 3 methods agree", "binding per atom, against lone adatoms": "all 3 methods agree"}, "structures_in_r²SCAN+rVV10": {"surface_cell_ang": [[11.41, -8.07], [7.61, 10.76]], "flat": {"shape": "planar", "raised_atoms": 0, "distances_between_neighbours_ang": [2.98, 2.98, 3.15], "each_atom's_nearest_in_the_slab_ang": ["Ta 2.90, Ta 2.94, Ta 3.14", "Ta 2.90, Ta 2.94, Ta 3.14", "Ta 2.99, Ta 2.99, Ta 3.02"], "heights_over_the_clean_slab's_highest_atom_but_H_ang": [2.33, 2.33, 2.42], "largest_move_of_a_slab_atom_but_H_ang": 0.19, "bader_charge_e": -0.48, "atoms'_Hirshfeld_moments_muB": [0.0, 0.0, 0.0], "moment_of_the_cell_muB": 0.0, "work_function_eV": 4.71, "binding_within_the_cluster_lifted_off_and_frozen_eV": 3.11, "binding_of_that_frozen_cluster_to_the_slab_eV": 6.94, "distance_to_its_periodic_image_ang": 10.0, "atoms_from_its_middle_ang": ["In 0.22 1.77 -0.03", "In -1.60 -0.80 -0.03", "In 1.38 -0.97 0.06"], "nearest_slab_atoms_ang": ["Ta 0.99 3.37 -2.33", "Ta -2.85 -2.06 -2.33", "Ta -1.02 0.72 -2.48", "Ta 2.05 0.68 -2.33", "Ta 0.04 -2.16 -2.33", "Ta 2.91 -2.06 -2.31"]}, "heaped": {"shape": "planar", "raised_atoms": 1, "distances_between_neighbours_ang": [2.81, 2.81], "each_atom's_nearest_in_the_slab_ang": ["Ta 2.75, Ta 2.99", "Ta 2.75, Ta 3.00", "Ta 4.14"], "heights_over_the_clean_slab's_highest_atom_but_H_ang": [2.32, 2.32, 4.26], "largest_move_of_a_slab_atom_but_H_ang": 0.13, "bader_charge_e": -0.26, "atoms'_Hirshfeld_moments_muB": [0.0, 0.0, 0.0], "moment_of_the_cell_muB": 0.0, "work_function_eV": 4.46, "binding_within_the_cluster_lifted_off_and_frozen_eV": 3.08, "binding_of_that_frozen_cluster_to_the_slab_eV": 5.92, "distance_to_its_periodic_image_ang": 9.1, "atoms_from_its_middle_ang": ["In -1.15 -1.67 -0.65", "In 1.16 1.67 -0.65", "In -0.01 0.01 1.29"], "nearest_slab_atoms_ang": ["Ta 2.03 2.74 -3.03", "Ta -1.92 -2.83 -3.03", "Ta 0.05 -0.04 -2.85", "Ta -0.89 2.65 -2.92", "Ta -2.80 -0.05 -2.92", "Ta 0.97 -2.72 -2.92", "Ta 2.88 -0.02 -2.92"]}}, "lone_adatom": {"binding_against_the_free_atom_eV": {"r²SCAN+rVV10": 3.17, "RPBE": 2.41, "PBEsol": 3.09}, "in_r²SCAN+rVV10": {"each_atom's_nearest_in_the_slab_ang": ["Ta 2.84, Ta 2.84, Ta 3.18, Ta 3.21"], "heights_over_the_clean_slab's_highest_atom_but_H_ang": [2.24], "largest_move_of_a_slab_atom_but_H_ang": 0.08, "bader_charge_e": -0.11, "atoms'_Hirshfeld_moments_muB": [0.0], "moment_of_the_cell_muB": 0.0, "work_function_eV": 4.79}}, "free_atom's_unpaired_electrons": {"r²SCAN+rVV10": 1.0, "RPBE": 1.0, "PBEsol": 1.0}, "clean_slab_in_r²SCAN+rVV10": {"work_function_eV": 4.99}, "other_runs": "Those of the lone adatom, the clean slab and the other references are in this pair's record of two atoms, and each smaller cluster's in its own.", "run_times": ["search for a cluster's structures on the learned potential PET-MAD-S v1.6.0 (99 atoms): 334 s on 8 vCPUs (AMD EPYC).", "search for a cluster's structures on the learned potential PET-OMat-S v1.0.0 (99 atoms): 246 s on 8 vCPUs (AMD EPYC).", "r²SCAN+rVV10 points of a first look at a cluster (first steps chosen on PET-MAD-S v1.6.0, corrected to them), in the DFT code, 6 runs (99 atoms): 310 to 1,056 s each on 8 vCPUs (AMD EPYC, Intel Xeon).", "r²SCAN+rVV10 points of a first look at a cluster (first steps chosen on PET-OMat-S v1.0.0, corrected to them), in the DFT code, 4 runs (99 atoms): 307 to 785 s each on 8 vCPUs (AMD EPYC, Intel Xeon).", "r²SCAN+rVV10 points that relax a cluster (first steps chosen on PET-OMat-S v1.0.0, corrected to them), in the DFT code (99 atoms): 1,271 s on 8 vCPUs (Intel Xeon).", "relaxation of a cluster on the slab, with no result as it ran out of memory: 4,867 s on 8 vCPUs (Intel Xeon).", "r²SCAN+rVV10 points that relax a cluster (first steps chosen on PET-MAD-S v1.6.0, corrected to them), in the DFT code (99 atoms): 1,055 s on 16 vCPUs (Intel Xeon).", "r²SCAN+rVV10 points that relax a cluster, with the search for lower states (first steps chosen on PET-OMat-S v1.0.0, corrected to them), in the DFT code, 2 runs (99 atoms): 3,338 to 4,076 s each on 32 vCPUs (AMD EPYC 9755).", "r²SCAN+rVV10 points that relax a cluster, with the search for lower states (first steps chosen on PET-MAD-S v1.6.0, corrected to them), in the DFT code (99 atoms): 3,966 s on 32 vCPUs (AMD EPYC 9755).", "RPBE points that relax a cluster, with the search for lower states (first steps chosen on PET-OMat-S v1.0.0, corrected to them), in the DFT code (99 atoms): 1,329 s on 32 vCPUs (AMD EPYC 9755).", "PBEsol points that relax a cluster, with the search for lower states (first steps chosen on PET-OMat-S v1.0.0, corrected to them), in the DFT code (99 atoms): 839 s on 32 vCPUs (Intel Xeon).", "r²SCAN+rVV10 single points of a cluster lifted off its slab, with the search for lower states, in the DFT code, 2 runs (3 atoms): 125 to 390 s each on 8 vCPUs (AMD EPYC 9755).", "RPBE points that relax a cluster, with the search for lower states (first steps chosen on PET-MAD-S v1.6.0, corrected to them), in the DFT code (99 atoms): 1,544 s on 32 vCPUs (AMD EPYC 9755).", "PBEsol points that relax a cluster, with the search for lower states (first steps chosen on PET-MAD-S v1.6.0, corrected to them), in the DFT code (99 atoms): 916 s on 32 vCPUs (Intel Xeon)."]}